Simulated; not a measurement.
{"material": "amorphous Ge₂₉Si₉Te₆₂", "family": "chalcogenide glasses", "design": {"Ge": 29, "As": 0, "Sb": 0, "Si": 9, "Ga": 0, "chalcogens": {"Te": 100}}, "nominal_atomic_percent": {"Ge": 29, "Si": 9, "Te": 62.0}, "method": "One small cell of this glass, which a learned potential quenched from the melt. r²SCAN-D3 in the DFT code relaxed the atoms without spin, in a cell whose volume the potential had set, and HSE06 was run on the result. A gap lies between a cell's highest filled and lowest empty levels at Γ. The gap without tail states leaves about four orbitals per hundred atoms out of each band. The formation energy is from the elements' crystals, with no correction. The quench is many orders of magnitude faster than any real melt's, and the glass has no hydrogen or pores, so a deposited film may be denser or lighter. This composition may crystallise or unmix when it is really melted. In tests r²SCAN-D3 lowered the potential's resting cells by 20 to 75 meV/atom, so the potential's structures are approximate.", "check_against_measurements": "None of these values has been checked against measurements.", "atoms_in_the_cell": {"Ge": 23, "Si": 7, "Te": 49}, "shows_crystalline_order": false, "formation_energy_ev_per_atom": 0.034, "r2scan_gap_ev": 0.586, "r2scan_gap_without_tail_states_ev": 0.962, "hse06_gap_ev": 0.868, "hse06_gap_without_tail_states_ev": 1.282, "relaxation": {"converged": true, "steps": 10, "energy_change_ev": -2.097, "largest_force_left_ev_per_angstrom": 0.045}, "structure_from_the_learned_potential": {"cubic_cell_side_angstrom": 13.899, "positions_angstrom": {"Ge": [[3.742, 12.882, 1.023], [4.001, 0.713, 5.877], [13.034, 5.585, 10.411], [6.321, 1.338, 10.515], [6.503, 4.468, 2.796], [0.258, 4.106, 0.543], [9.801, 13.238, 9.751], [6.555, 1.116, 3.14], [9.636, 3.061, 10.182], [12.428, 11.767, 2.081], [13.843, 12.596, 3.969], [7.822, 9.997, 9.946], [10.167, 10.278, 12.362], [13.807, 2.352, 4.407], [3.239, 1.305, 12.267], [6.252, 7.691, 5.743], [1.387, 12.273, 7.381], [5.448, 10.425, 2.842], [6.272, 3.199, 6.82], [4.93, 5.272, 12.459], [11.781, 12.121, 12.871], [13.833, 1.723, 11.632], [6.136, 8.096, 10.153]], "Si": [[13.494, 6.135, 3.871], [7.567, 10.966, 6.324], [12.273, 5.557, 7.177], [11.615, 4.836, 3.565], [2.477, 7.61, 10.464], [11.355, 7.99, 1.612], [5.278, 6.599, 2.293]], "Te": [[5.45, 2.67, 12.88], [8.374, 2.625, 2.109], [12.616, 13.403, 10.746], [7.044, 3.719, 9.314], [1.506, 4.557, 4.15], [4.493, 2.733, 3.014], [7.192, 12.193, 8.571], [8.667, 8.756, 6.67], [3.775, 13.003, 8.061], [9.779, 6.31, 2.756], [0.561, 10.636, 9.216], [10.701, 7.797, 13.1], [13.821, 10.907, 0.038], [12.892, 7.6, 5.839], [2.007, 1.85, 10.012], [7.626, 10.839, 12.452], [10.609, 10.052, 2.873], [12.219, 2.885, 2.087], [7.182, 6.469, 11.925], [1.296, 10.783, 5.221], [7.383, 5.051, 5.265], [3.873, 7.076, 4.303], [0.057, 0.661, 7.374], [6.914, 0.764, 5.793], [8.87, 12.339, 4.692], [10.79, 6.169, 9.125], [0.246, 7.631, 11.644], [1.184, 1.458, 0.091], [10.102, 1.43, 8.128], [11.092, 3.787, 5.801], [0.416, 4.614, 8.328], [3.249, 5.194, 10.431], [4.04, 12.749, 12.233], [10.466, 9.943, 9.779], [6.952, 8.451, 1.955], [4.15, 9.166, 11.525], [5.166, 6.856, 8.034], [5.173, 10.604, 5.499], [6.427, 12.716, 1.74], [1.753, 0.533, 3.492], [13.856, 7.567, 1.836], [12.309, 3.832, 12.27], [2.257, 8.661, 8.17], [3.499, 6.221, 0.544], [3.692, 3.15, 6.986], [8.743, 0.923, 11.761], [3.141, 10.346, 1.66], [12.037, 13.575, 5.59], [10.9, 13.584, 0.919]]}}, "structure_relaxed_by_dft": {"cubic_cell_side_angstrom": 13.899, "positions_angstrom": {"Ge": [[3.886, 13.23, 1.017], [4.032, 0.588, 5.706], [13.003, 5.481, 10.435], [6.277, 1.564, 10.392], [6.344, 4.615, 2.997], [0.378, 3.977, 0.48], [9.583, 13.436, 10.017], [6.641, 1.294, 3.238], [9.42, 3.284, 10.262], [12.671, 11.579, 2.136], [13.817, 12.526, 4.151], [7.795, 10.161, 9.923], [10.405, 10.254, 12.043], [13.705, 2.269, 4.776], [3.128, 1.041, 12.019], [6.21, 7.968, 5.637], [1.07, 12.092, 7.621], [5.366, 10.543, 2.955], [6.445, 3.168, 6.756], [4.86, 5.288, 12.352], [11.938, 11.998, 12.913], [13.738, 1.781, 11.407], [6.081, 8.259, 10.127]], "Si": [[13.514, 6.088, 4.02], [7.837, 11.037, 6.172], [12.259, 5.494, 7.147], [11.67, 4.781, 3.54], [2.441, 7.594, 10.488], [11.554, 7.809, 1.477], [5.262, 6.761, 2.316]], "Te": [[5.193, 2.641, 12.71], [8.165, 3.02, 1.909], [12.313, 13.453, 10.802], [6.947, 4.035, 9.224], [1.42, 4.522, 4.769], [4.465, 2.739, 2.961], [7.167, 12.223, 8.376], [8.861, 8.837, 6.626], [3.477, 13.104, 8.163], [9.906, 6.058, 2.308], [0.311, 10.377, 9.409], [10.738, 7.838, 12.998], [0.158, 10.85, 0.032], [12.742, 7.604, 5.879], [1.99, 1.23, 9.648], [7.965, 11.105, 12.377], [11.034, 9.73, 2.988], [12.471, 2.767, 2.224], [7.16, 6.518, 11.826], [1.271, 10.729, 5.399], [7.34, 5.262, 5.356], [3.743, 7.374, 4.149], [13.607, 0.431, 7.448], [7.678, 1.043, 5.715], [8.941, 12.264, 4.286], [10.759, 5.942, 9.121], [0.126, 7.679, 11.551], [1.071, 1.136, 13.708], [10.025, 1.593, 8.311], [10.966, 3.813, 5.758], [0.436, 4.595, 8.324], [3.097, 5.127, 10.454], [4.469, 12.784, 12.291], [10.325, 9.739, 9.444], [6.955, 8.627, 1.991], [4.115, 8.979, 11.781], [5.058, 7.084, 7.968], [5.344, 10.854, 5.574], [6.489, 12.799, 1.873], [1.734, 0.526, 3.817], [0.097, 7.12, 1.74], [12.208, 3.867, 12.465], [2.425, 8.687, 8.211], [3.579, 6.088, 0.579], [3.879, 2.96, 6.934], [8.479, 1.147, 11.927], [3.097, 10.732, 1.76], [11.724, 13.203, 5.646], [11.055, 13.338, 1.045]]}}, "run_times": ["a learned potential's quench at 0.5 K/ps in LAMMPS, 4 melts to a run, 4 runs (400 atoms): 5,611 to 7,897 s each on 4 vCPUs (AMD EPYC).", "a learned potential's quench of 6 small cells in LAMMPS (79 atoms): 275 s on 4 vCPUs (AMD EPYC).", "r²SCAN-D3 relaxation, 6 runs (79 atoms): 89 to 271 s each on 16 vCPUs (AMD EPYC).", "r²SCAN-D3 single point, 6 runs (79 atoms): 9 to 18 s each on 16 vCPUs (AMD EPYC).", "HSE06 single point, 6 runs (79 atoms): 29 to 42 s each on 16 vCPUs (AMD EPYC)."]}